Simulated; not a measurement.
{"material": "Pm-3m LaZn(100) on P-42₁m AgYTe₂(001)", "family": "metals on semiconductors and insulators", "design": {"substrate": "AgYTe2", "film": "LaZn", "fit": 1}, "method": "One abrupt interface between two stoichiometric slabs in vacuum, at 0 K, with the film strained to the substrate. Indices are on the axes of each space group's standard setting. Each crystal was relaxed beforehand in r²SCAN+rVV10 in VASP. The learned potential PET-MAD ranked its faces and endings, and with D3 chose the arrangement, and but for magnetic metals and some other magnets set the film's thinning and inner displacements and each slab's far face, which DFT holds as they are. r²SCAN+rVV10 in our DFT code (PAW, 480 eV, dipole correction) relaxed up to 6 Å on each side of the interface, and the same atoms of each slab alone, for up to three pairs of endings. The values are those of the pair with the highest work of separation less the cost of its two cuts, which is the potential's less what the bare slabs gain in DFT. Band edges are those of the unstrained bulk crystals in HSE06, plus any spin–orbit shift from r²SCAN in VASP, lined up by the atoms' potentials in each slab's middle, and followed to the interface along any field there.", "check_against_measurements": {"summary": "The barriers were compared with published measurements on 249 pairs, whatever face was measured and with a pair's two barriers related by its measured gap, and were 0.45 eV off for electrons and 0.53 for holes (root mean square), with the largest misses on wide gaps. Their differences between two substrates under one metal beat predicting none, though for electrons only narrowly without the gaps of over 5 eV, but those between two metals on one substrate didn't: they were 0.44 eV off against 0.38, though 70% of those measured at 0.2 eV or more had the right sign. The works were compared with those of 62 pairs, mostly from liquid drops on ceramics or glass and then raised by 28% (the median by which the solid metals' calculated surface energies exceed their liquids' measured surface tensions), and were 0.76 J/m² too high on average, most of all on nitrides, SiC and diamond, and their differences were worse than predicting none (1.04 against 0.54 J/m²). The dipole is unchecked. Where two metals' barriers were calculated to differ by 0.65 eV or more, the measured difference was typically a third of that, so a ranking of metals is the calculation's, and may not hold in real contacts. The 25 electron barriers that were calculated at 0.6 eV or less, with 1.5 eV or more for holes, were 0.5 eV too low on average. About a fifth of the library was added after this comparison: most of its magnets, ordered alloys and semimetals, every crystal of over 24 atoms, and those with Pr, Nd or a noble gas. Eleven electron barriers with those metals, seven of them Cr's, were then 0.77 eV off, or 0.43 without Cr on BN, which was 2.2 eV too low. Three more were stopped unfinished.", "properties": {"electron barrier": {"bar": "missed, with an error in a change of substrate of 0.63 eV, against a bar of 0.40 and 1.31 for predicting no change", "least_change_taken_as_resolved": "0.65 eV"}, "hole barrier": {"bar": "missed, with an error in a change of substrate of 0.80 eV, against a bar of 0.40 and 1.71 for predicting no change", "least_change_taken_as_resolved": "0.8 eV"}}, "failed": {"a barrier's change between two metals on one substrate": "an error of 0.44 eV, against a bar of 0.40 and 0.38 for predicting no change", "work of separation": "an error in a change of 1.04 J/m², against a bar of 0.45 and 0.54 for predicting no change"}}, "known_limit": "Against measurements of liquid metals on crystals with a gap, this method's works of separation did worse than predicting no change. They are those of ideal, clean faces, and can be many times the measured ones, above all on diamond, SiC and nitrides.", "warnings": ["Nothing tests how far the two crystals would react in time, or whether this interface could be grown. Other faces, endings or oxygen contents can give very different values."], "substrate": {"formula": "AgYTe2", "space_group": "P-42_1m", "lattice_lengths_A": [7.124, 7.124, 4.634], "face": "(001)", "cells_in_the_ending": 1, "outer_planes_before_relaxing": "Te₂, Y at 0.4 Å, Ag₂ at 1.3 Å, Y at 2.3 Å", "on_the_relaxed_bare_face": "each element's outermost atom lies at a depth of 0.0 Å for Te, 0.9 Å for Y and 1.4 Å for Ag", "hse06_gap_eV": 1.44, "r2scan_rvv10_gap_without_spin_orbit_coupling_eV": 1.08, "spin_orbit_coupling_included": true, "bare_ionisation_energy_eV": 5.09, "bare_electron_affinity_eV": 3.65}, "film": {"formula": "LaZn", "space_group": "Pm-3m", "lattice_lengths_A": [3.736, 3.736, 3.736], "face": "(100)", "cells_in_the_ending": 1, "outer_planes_before_relaxing": "La, Zn at 1.9 Å", "on_the_relaxed_bare_face": "each element's outermost atom lies at a depth of 0.0 Å for La and 1.9 Å for Zn", "note": "The lattice lengths are the unstrained crystal's, and the bare levels the strained film's.", "bare_work_function_eV": 3.08}, "fit": "4 cells of LaZn(100) on 1 of AgYTe₂(001), with [001] along [100], in 50.8 Å² and 72 atoms; the film is strained by −4.7% and −4.7% in the plane and +6.6% along its normal", "values": {"electron_barrier_eV": 0.24, "hole_barrier_eV": 1.2, "work_of_separation_J_per_m2": 1.28, "shortest_distance_across_A": 3.25, "interface_dipole_eV": -0.81}, "standard_errors": {}, "definitions": {"electron_barrier_eV": "The substrate's conduction edge less the Fermi level.", "hole_barrier_eV": "The Fermi level less the substrate's valence edge.", "work_of_separation_J_per_m2": "The energy to part the interface into two relaxed slabs, with the film still strained.", "shortest_distance_across_A": "The shortest distance between an atom of the substrate and one of the film.", "interface_dipole_eV": "How far joining raises the film's levels against the substrate's, from where a common vacuum level puts them."}, "search": ["the learned potential PET-MAD, with D3's dispersion, relaxed 32 placings of 2 pairs of endings, and has a work of separation of 1.33 J/m² for this one", "AgYTe₂ ends, before relaxing and in one cell of its face, in Te₂, Y at 0.4 Å, Ag₂ at 1.3 Å, Y at 2.3 Å", "LaZn ends, before relaxing and in one cell of its face, in La, Zn at 1.9 Å"], "other_endings": ["in the same DFT with LaZn ending in Zn, La at 1.9 Å, which ranks 0.14 J/m² behind: electron barrier 0.37 eV, hole barrier 1.07 eV, dipole −0.10 eV and work of separation 1.11 J/m², with a bare work function of 3.93 eV for LaZn and Zn–Ag nearest across (its joined cell's furthest atom, of Zn, moved 1.40 Å; less sure, for a rearranged joined cell)"], "bonding": "shortest distance across 3.25 Å (La–Te, the film's atom first); contacts within 1.17 times their covalent radii and 0.7 Å of both atoms' shortest: La–Te 13.8 per nm² at 3.25–3.66 Å, La–Ag 3.9 per nm² at 3.65–3.67 Å, La–Y 5.9 per nm² at 3.75–3.97 Å", "structure": {"cell_A": [[7.124, 0.0, 0.0], [0.0, 7.124, 0.0], [0.0, 0.0, 51.2]], "symbols": "Te Te Y Ag Ag Y Te Te Te Te Y Ag Ag Y Te Te Te Te Y Ag Ag Y Te Te Te Te Y Ag Ag Y Te Te Te Te Y Ag Ag Y Te Te Zn La Zn La Zn La Zn La Zn La Zn La Zn La Zn La Zn La Zn La Zn La Zn La Zn La Zn La Zn La Zn La", "substrate_atoms": 40, "positions_from_the_learned_potential_A": [[2.02, 1.55, 6.86], [5.11, 5.59, 6.86], [7.12, 3.57, 7.72], [0.0, 0.0, 8.22], [3.56, 3.57, 8.21], [3.56, 0.0, 9.02], [1.51, 5.08, 9.69], [5.61, 2.05, 9.69], [2.12, 1.44, 11.56], [5.0, 5.68, 11.56], [0.0, 3.56, 11.94], [0.0, 0.0, 12.88], [3.56, 3.56, 12.88], [3.56, 0.0, 13.82], [1.44, 5.0, 14.2], [5.68, 2.12, 14.2], [2.12, 1.44, 16.19], [5.0, 5.68, 16.19], [0.0, 3.56, 16.58], [0.0, 0.0, 17.51], [3.56, 3.56, 17.51], [3.56, 0.0, 18.45], [1.44, 5.0, 18.84], [5.68, 2.12, 18.84], [2.12, 1.44, 20.82], [5.0, 5.68, 20.82], [0.0, 3.56, 21.21], [0.0, 0.0, 22.15], [3.56, 3.56, 22.15], [3.56, 0.0, 23.09], [1.45, 5.01, 23.5], [5.68, 2.12, 23.52], [2.0, 1.37, 25.45], [4.93, 5.57, 25.45], [0.04, 3.61, 25.82], [7.05, 6.98, 26.73], [3.4, 3.49, 26.75], [3.5, 7.07, 27.64], [1.44, 4.99, 28.36], [5.62, 2.07, 27.98], [1.31, 1.33, 44.34], [6.65, 3.11, 42.51], [1.31, 1.33, 40.55], [6.64, 3.11, 38.56], [1.3, 1.33, 36.57], [6.62, 3.08, 34.83], [1.11, 1.51, 32.54], [6.85, 3.37, 30.64], [4.87, 1.33, 44.34], [3.09, 3.11, 42.51], [4.87, 1.33, 40.55], [3.08, 3.11, 38.56], [4.86, 1.33, 36.57], [3.08, 3.1, 34.42], [5.11, 1.54, 32.52], [3.31, 2.82, 30.34], [1.31, 4.89, 44.34], [6.65, 6.67, 42.51], [1.31, 4.89, 40.55], [6.64, 6.68, 38.56], [1.3, 4.89, 36.57], [6.64, 6.66, 34.43], [1.17, 4.75, 32.74], [6.47, 6.95, 30.32], [4.87, 4.89, 44.34], [3.09, 6.67, 42.51], [4.87, 4.89, 40.55], [3.08, 6.68, 38.56], [4.86, 4.89, 36.57], [3.12, 6.73, 34.68], [5.05, 4.72, 32.59], [2.99, 6.52, 31.27]], "relaxed_positions_A": [[2.02, 1.55, 6.86], [5.11, 5.59, 6.86], [7.12, 3.57, 7.72], [0.0, 0.0, 8.22], [3.56, 3.57, 8.21], [3.56, 0.0, 9.02], [1.51, 5.08, 9.69], [5.61, 2.05, 9.69], [2.12, 1.44, 11.56], [5.0, 5.68, 11.56], [0.0, 3.56, 11.94], [0.0, 0.0, 12.88], [3.56, 3.56, 12.88], [3.56, 0.0, 13.82], [1.44, 5.0, 14.2], [5.68, 2.12, 14.2], [2.12, 1.44, 16.19], [5.0, 5.68, 16.19], [0.0, 3.56, 16.58], [0.0, 0.0, 17.51], [3.56, 3.56, 17.51], [3.56, 0.0, 18.45], [1.44, 5.0, 18.84], [5.68, 2.12, 18.84], [2.12, 1.44, 20.82], [5.0, 5.68, 20.82], [0.0, 3.56, 21.21], [0.0, 0.0, 22.15], [3.56, 3.56, 22.15], [3.56, 0.0, 23.09], [1.44, 5.0, 23.47], [5.68, 2.12, 23.51], [2.0, 1.39, 25.4], [4.95, 5.56, 25.4], [0.06, 3.62, 25.88], [7.05, 6.98, 26.72], [3.42, 3.5, 26.72], [3.51, 7.07, 27.56], [1.45, 5.03, 28.34], [5.62, 2.06, 27.97], [1.31, 1.31, 44.45], [6.65, 3.09, 42.62], [1.31, 1.31, 40.66], [6.64, 3.09, 38.67], [1.3, 1.31, 36.68], [6.62, 3.07, 34.94], [1.07, 1.52, 32.58], [6.92, 3.39, 30.63], [4.87, 1.31, 44.45], [3.08, 3.09, 42.62], [4.87, 1.31, 40.66], [3.08, 3.09, 38.67], [4.86, 1.31, 36.68], [3.09, 3.03, 34.45], [5.17, 1.63, 32.49], [3.32, 2.8, 30.31], [1.31, 4.87, 44.45], [6.65, 6.65, 42.62], [1.31, 4.87, 40.66], [6.64, 6.66, 38.67], [1.3, 4.87, 36.68], [6.58, 6.68, 34.46], [1.17, 4.76, 32.81], [6.35, 6.9, 30.32], [4.87, 4.87, 44.45], [3.08, 6.65, 42.62], [4.87, 4.87, 40.66], [3.08, 6.66, 38.67], [4.86, 4.87, 36.68], [3.15, 6.73, 34.72], [5.06, 4.66, 32.6], [3.02, 6.59, 31.25]], "largest_force_eV_per_A": 0.055}, "run_times": ["structure search with the learned potential PET-MAD and D3 (72 atoms): 124 s on 16 vCPUs (AMD EPYC).", "r²SCAN+rVV10 potentials and edges of a bulk crystal in our DFT code (8 atoms): 6 s on 16 vCPUs (AMD EPYC).", "HSE06 band edges of a bulk crystal in our DFT code (8 atoms): 19 s on 16 vCPUs (AMD EPYC).", "r²SCAN+rVV10 relaxation of a slab in our DFT code, 2 runs (40 to 72 atoms): 24 to 263 s each on 16 vCPUs (AMD EPYC).", "r²SCAN+rVV10 single point of a slab in our DFT code, 2 runs (40 to 72 atoms): 83 to 418 s each on 16 vCPUs (AMD EPYC).", "r²SCAN+rVV10 relaxation of a slab in our DFT code, 3 runs (32 to 72 atoms): 91 to 1,267 s each on 16 vCPUs (AMD EPYC).", "r²SCAN+rVV10 single point of a slab in our DFT code, 3 runs (32 to 72 atoms): 169 to 1,255 s each on 16 vCPUs (AMD EPYC, Intel Xeon)."]}